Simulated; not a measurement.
{"material": "P4/mmm TiAlN₂(001) [rock salt (100)] on Imma Zn₂SnO₄(010) [spinel (110)]", "family": "metals on semiconductors and insulators", "design": {"substrate": "Zn2SnO4", "film": "TiAlN2", "fit": 1}, "method": "One abrupt interface between two stoichiometric slabs in vacuum, at 0 K, with the film strained to the substrate. Indices are on the axes of each space group's standard setting. Each crystal was relaxed beforehand in r²SCAN+rVV10 in VASP. The learned potential PET-MAD ranked its faces and endings, and with D3 chose the arrangement, and but for magnetic metals and some other magnets set the film's thinning and inner displacements and each slab's far face, which DFT holds as they are. r²SCAN+rVV10 in our DFT code (PAW, 480 eV, dipole correction) relaxed up to 6 Å on each side of the interface, and the same atoms of each slab alone, for up to three pairs of endings. The values are those of the pair with the highest work of separation less the cost of its two cuts, which is the potential's less what the bare slabs gain in DFT. Band edges are those of the unstrained bulk crystals in HSE06, plus any spin–orbit shift from r²SCAN in VASP, lined up by the atoms' potentials in each slab's middle, and followed to the interface along any field there.", "check_against_measurements": {"summary": "The barriers were compared with published measurements on 249 pairs, whatever face was measured and with a pair's two barriers related by its measured gap, and were 0.45 eV off for electrons and 0.53 for holes (root mean square), with the largest misses on wide gaps. Their differences between two substrates under one metal beat predicting none, though for electrons only narrowly without the gaps of over 5 eV, but those between two metals on one substrate didn't: they were 0.44 eV off against 0.38, though 70% of those measured at 0.2 eV or more had the right sign. The works were compared with those of 62 pairs, mostly from liquid drops on ceramics or glass and then raised by 28% (the median by which the solid metals' calculated surface energies exceed their liquids' measured surface tensions), and were 0.76 J/m² too high on average, most of all on nitrides, SiC and diamond, and their differences were worse than predicting none (1.04 against 0.54 J/m²). The dipole is unchecked. Where two metals' barriers were calculated to differ by 0.65 eV or more, the measured difference was typically a third of that, so a ranking of metals is the calculation's, and may not hold in real contacts. The 25 electron barriers that were calculated at 0.6 eV or less, with 1.5 eV or more for holes, were 0.5 eV too low on average. About a fifth of the library was added after this comparison: most of its magnets, ordered alloys and semimetals, every crystal of over 24 atoms, and those with Pr, Nd or a noble gas. Eleven electron barriers with those metals, seven of them Cr's, were then 0.77 eV off, or 0.43 without Cr on BN, which was 2.2 eV too low. Three more were stopped unfinished.", "properties": {"electron barrier": {"bar": "missed, with an error in a change of substrate of 0.63 eV, against a bar of 0.40 and 1.31 for predicting no change", "least_change_taken_as_resolved": "0.65 eV"}, "hole barrier": {"bar": "missed, with an error in a change of substrate of 0.80 eV, against a bar of 0.40 and 1.71 for predicting no change", "least_change_taken_as_resolved": "0.8 eV"}}, "failed": {"a barrier's change between two metals on one substrate": "an error of 0.44 eV, against a bar of 0.40 and 0.38 for predicting no change", "work of separation": "an error in a change of 1.04 J/m², against a bar of 0.45 and 0.54 for predicting no change"}}, "known_limit": "Against measurements of liquid metals on crystals with a gap, this method's works of separation did worse than predicting no change. They are those of ideal, clean faces, and can be many times the measured ones, above all on diamond, SiC and nitrides. Our DFT code often warns that a k-mesh, which is shifted off Γ, lacks the crystal's symmetry. For 107 bulk crystals with that warning, the HSE06 gaps were within 0.1 eV of VASP's. Its effect on the slabs is untested.", "warnings": ["Under this face, TiAlN₂'s ordered cell has planes with unlike shares of Al and Ti, where a random alloy's are alike. So its bare levels and the values belong to this ordering and ending, and needn't be the alloy's.", "Zn₂SnO₄ is a small ordered cell, which stands for a crystal whose mixed atoms are usually disordered. Its gap and band edges may differ from a random one's by a few tenths of an eV.", "TiAlN₂ is a small ordered cell, which stands for a crystal whose mixed atoms are usually disordered.", "Nothing tests how far the two crystals would react in time, or whether this interface could be grown. Other faces, endings or oxygen contents can give very different values."], "caution": "Some of these results are doubtful; see the notes after them.", "substrate": {"formula": "Zn2SnO4", "space_group": "Imma", "lattice_lengths_A": [5.984, 6.236, 8.66], "face": "(010)", "cells_in_the_ending": 1, "outer_planes_before_relaxing": "Sn₂O₄, Zn₄O₄ at 1.7 Å", "on_the_relaxed_bare_face": "each element's outermost atom lies at a depth of 0.0 Å for O, 0.2 Å for Sn and 1.5 Å for Zn", "hse06_gap_eV": 2.82, "r2scan_rvv10_gap_without_spin_orbit_coupling_eV": 1.53, "spin_orbit_coupling_included": true, "bare_ionisation_energy_eV": 7.07, "bare_electron_affinity_eV": 4.26}, "film": {"formula": "TiAlN2", "space_group": "P4/mmm", "lattice_lengths_A": [2.923, 2.923, 4.207], "face": "(001)", "cells_in_the_ending": 1, "outer_planes_before_relaxing": "TiN, AlN at 2.1 Å", "on_the_relaxed_bare_face": "each element's outermost atom lies at a depth of 0.0 Å for N, 0.0 Å for Ti and 2.1 Å for Al", "note": "The lattice lengths are the unstrained crystal's, and the bare levels the strained film's.", "bare_work_function_eV": 1.69}, "fit": "6 cells of TiAlN₂(001) on 1 of Zn₂SnO₄(010), with [100] along [100], in 51.8 Å² and 184 atoms; the film is strained by +2.4% and −1.3% in the plane and −0.1% along its normal", "values": {"electron_barrier_eV": -0.23, "hole_barrier_eV": 3.05, "work_of_separation_J_per_m2": 3.67, "shortest_distance_across_A": 1.75, "interface_dipole_eV": -2.33}, "standard_errors": {"electron_barrier_eV": 0.23, "hole_barrier_eV": 0.23, "interface_dipole_eV": 0.23}, "definitions": {"electron_barrier_eV": "The substrate's conduction edge less the Fermi level.", "hole_barrier_eV": "The Fermi level less the substrate's valence edge.", "work_of_separation_J_per_m2": "The energy to part the interface into two relaxed slabs, with the film still strained.", "shortest_distance_across_A": "The shortest distance between an atom of the substrate and one of the film.", "interface_dipole_eV": "How far joining raises the film's levels against the substrate's, from where a common vacuum level puts them.", "standard_errors": "Rough allowances for tied endings, a field in a slab, charge in r²SCAN's bands or a semimetal's gap on the k-mesh. They aren't statistical, and leave out the method's own error."}, "search": ["the learned potential PET-MAD, with D3's dispersion, relaxed 32 placings of 4 pairs of endings, and has a work of separation of 3.49 J/m² for this one", "Zn₂SnO₄ ends, before relaxing and in one cell of its face, in Sn₂O₄, Zn₄O₄ at 1.7 Å", "TiAlN₂ ends, before relaxing and in one cell of its face, in TiN, AlN at 2.1 Å", "Zn₂SnO₄'s indices are on its ordered cell's axes, and its (010) is the (110) face of its parent spinel", "TiAlN₂'s indices are on its ordered cell's axes, and its (001) is the (100) face of its parent rock salt"], "other_endings": ["in the same DFT with TiAlN₂ ending in AlN, TiN at 2.1 Å, which ranks 0.59 J/m² behind: electron barrier −0.13 eV, hole barrier 2.95 eV, dipole −1.48 eV and work of separation 3.09 J/m², with a bare work function of 2.65 eV for TiAlN₂ and Al–O nearest across (its joined cell's furthest atom, of Al, moved 1.07 Å; less sure, for charge in r²SCAN's own bands, a negative barrier and the start of a reaction or of mixing)", "in the same DFT with Zn₂SnO₄ ending in Zn₄O₄, Sn₂O₄ at 1.6 Å and TiAlN₂ ending in AlN, TiN at 2.1 Å, which ranks 1.69 J/m² behind: electron barrier −0.46 eV, hole barrier 3.27 eV, dipole −1.22 eV and work of separation 1.99 J/m², with a bare ionisation energy of 7.14 eV for Zn₂SnO₄, a bare work function of 2.65 eV for TiAlN₂ and Al–O nearest across (its joined cell's furthest atom, of Zn, moved 0.56 Å; less sure, for charge in r²SCAN's own bands and a negative barrier)"], "bonding": "shortest distance across 1.75 Å (Ti–O, the film's atom first); contacts within 1.17 times their covalent radii and 0.7 Å of both atoms' shortest: Ti–O 7.7 per nm² at 1.75–1.95 Å, Ti–Sn 3.9 per nm² at 2.70 Å", "structure": {"cell_A": [[5.984, 0.0, 0.0], [0.0, 8.66, 0.0], [0.0, 0.0, 50.4]], "symbols": "Zn Zn Zn Zn O O O O O O Sn Sn O O Zn Zn Zn Zn O O O O O O Sn Sn O O Zn Zn Zn Zn O O O O O O Sn Sn O O Zn Zn Zn Zn O O O O O O Sn Sn O O Zn Zn Zn Zn O O O O O O Sn Sn O O Zn Zn Zn Zn O O O O O O Sn Sn O O Zn Zn Zn Zn O O O O O O Sn Sn O O Zn Zn Zn Zn O O O O O O Sn Sn O O Al N Ti N Al N Ti N Al N Ti N Al N Ti N Al N Ti N Al N Ti N Al N Ti N Al N Ti N Al N Ti N Al N Ti N Al N Ti N Al N Ti N Al N Ti N Al N Ti N Al N Ti N Al N Ti N Al N Ti N Al N Ti N", "substrate_atoms": 112, "positions_from_the_learned_potential_A": [[1.5, 6.5, 7.35], [4.49, 6.49, 7.35], [0.0, 3.57, 7.54], [2.99, 0.75, 7.54], [1.45, 8.42, 7.11], [1.54, 4.57, 7.11], [4.53, 8.42, 7.11], [4.45, 4.57, 7.11], [2.99, 6.36, 8.66], [0.0, 6.63, 8.66], [2.99, 4.29, 8.5], [0.0, 0.03, 8.5], [2.99, 2.26, 8.69], [5.98, 2.07, 8.69], [4.49, 2.16, 10.2], [1.5, 2.16, 10.2], [2.99, 7.51, 10.23], [0.0, 5.48, 10.23], [4.38, 4.27, 10.15], [4.59, 0.06, 10.15], [1.6, 4.27, 10.15], [1.39, 0.06, 10.15], [5.98, 2.04, 11.63], [2.99, 2.29, 11.63], [0.0, 0.0, 11.71], [2.99, 4.33, 11.71], [0.0, 6.62, 11.81], [2.99, 6.37, 11.81], [1.5, 6.49, 13.27], [4.49, 6.49, 13.27], [0.0, 3.11, 13.27], [2.99, 1.22, 13.27], [1.4, 8.65, 13.27], [1.59, 4.34, 13.27], [4.59, 8.65, 13.27], [4.39, 4.34, 13.27], [2.99, 6.37, 14.72], [5.98, 6.62, 14.72], [2.99, 4.33, 14.82], [5.98, 0.0, 14.82], [2.99, 2.29, 14.93], [5.98, 2.04, 14.93], [4.49, 2.16, 16.38], [1.5, 2.16, 16.38], [2.99, 7.44, 16.38], [0.0, 5.55, 16.38], [4.39, 4.32, 16.38], [4.59, 0.01, 16.38], [1.59, 4.32, 16.38], [1.4, 0.01, 16.38], [0.0, 2.04, 17.84], [2.99, 2.29, 17.84], [0.0, 0.0, 17.94], [2.99, 4.33, 17.94], [5.98, 6.62, 18.05], [2.99, 6.37, 18.05], [1.5, 6.49, 19.5], [4.49, 6.49, 19.5], [5.98, 3.11, 19.5], [2.99, 1.22, 19.5], [1.4, 8.65, 19.5], [1.59, 4.34, 19.5], [4.59, 8.65, 19.5], [4.39, 4.34, 19.5], [2.99, 6.37, 20.96], [5.98, 6.62, 20.96], [2.99, 4.33, 21.06], [0.0, 0.0, 21.06], [2.99, 2.29, 21.17], [0.0, 2.04, 21.17], [4.49, 2.16, 22.62], [1.5, 2.16, 22.62], [2.99, 7.44, 22.62], [0.0, 5.55, 22.62], [4.39, 4.32, 22.62], [4.59, 0.01, 22.62], [1.59, 4.32, 22.62], [1.4, 0.01, 22.62], [0.0, 2.04, 24.07], [2.99, 2.29, 24.07], [0.0, 0.0, 24.18], [2.99, 4.33, 24.18], [0.0, 6.62, 24.28], [2.99, 6.37, 24.28], [1.5, 6.5, 25.73], [4.49, 6.5, 25.73], [0.0, 3.09, 25.72], [2.99, 1.24, 25.72], [1.41, 8.65, 25.74], [1.58, 4.34, 25.74], [4.57, 8.65, 25.74], [4.4, 4.34, 25.74], [2.99, 6.35, 27.26], [5.98, 6.64, 27.26], [2.99, 4.28, 27.24], [5.98, 0.05, 27.24], [2.99, 2.24, 27.44], [5.98, 2.09, 27.44], [4.49, 2.17, 28.91], [1.5, 2.16, 28.9], [2.99, 7.6, 28.76], [5.98, 5.39, 28.76], [4.36, 4.23, 28.8], [4.61, 0.1, 28.8], [1.62, 4.23, 28.79], [1.37, 0.1, 28.8], [5.98, 1.93, 30.55], [2.99, 2.4, 30.55], [0.01, 8.46, 30.34], [2.98, 4.53, 30.34], [0.0, 5.29, 30.74], [2.99, 7.7, 30.74], [1.5, 0.72, 43.2], [2.99, 7.94, 43.29], [2.99, 7.94, 41.14], [1.5, 0.72, 41.14], [1.5, 0.72, 39.07], [2.99, 7.94, 39.07], [2.99, 7.95, 36.97], [1.5, 0.73, 37.02], [1.54, 0.76, 34.83], [2.99, 7.95, 34.96], [2.99, 7.91, 32.47], [1.51, 0.73, 32.86], [1.5, 6.5, 43.2], [2.99, 5.05, 43.29], [2.99, 5.05, 41.14], [1.5, 6.49, 41.14], [1.5, 6.49, 39.07], [2.99, 5.05, 39.07], [2.99, 5.04, 36.98], [1.5, 6.49, 37.01], [1.5, 6.5, 34.92], [2.99, 5.03, 34.95], [2.99, 5.08, 32.96], [1.49, 6.49, 32.98], [1.5, 3.61, 43.2], [2.99, 2.16, 43.29], [2.99, 2.16, 41.14], [1.5, 3.61, 41.14], [1.5, 3.61, 39.07], [2.99, 2.16, 39.07], [2.99, 2.17, 36.97], [1.5, 3.6, 37.02], [1.45, 3.57, 34.83], [2.99, 2.18, 34.91], [2.99, 2.16, 32.47], [1.48, 3.6, 32.86], [4.49, 0.72, 43.2], [5.98, 7.94, 43.29], [0.0, 7.94, 41.14], [4.49, 0.72, 41.14], [4.49, 0.72, 39.07], [0.0, 7.94, 39.07], [0.0, 7.95, 36.98], [4.49, 0.73, 37.02], [4.44, 0.76, 34.83], [5.98, 7.96, 34.95], [5.98, 7.9, 32.96], [4.47, 0.73, 32.86], [4.49, 6.5, 43.2], [5.98, 5.05, 43.29], [0.0, 5.05, 41.14], [4.49, 6.49, 41.14], [4.49, 6.49, 39.07], [0.0, 5.05, 39.07], [0.0, 5.04, 36.97], [4.49, 6.49, 37.01], [4.49, 6.5, 34.92], [5.98, 5.04, 34.96], [5.98, 5.08, 32.47], [4.49, 6.49, 32.98], [4.49, 3.61, 43.2], [5.98, 2.16, 43.29], [0.0, 2.16, 41.14], [4.49, 3.61, 41.14], [4.49, 3.61, 39.07], [0.0, 2.16, 39.07], [0.0, 2.16, 36.97], [4.49, 3.6, 37.02], [4.54, 3.58, 34.83], [5.98, 2.15, 34.92], [5.98, 2.17, 32.47], [4.5, 3.6, 32.86]], "relaxed_positions_A": [[1.5, 6.5, 7.35], [4.49, 6.49, 7.35], [0.0, 3.57, 7.54], [2.99, 0.75, 7.54], [1.45, 8.42, 7.11], [1.54, 4.57, 7.11], [4.53, 8.42, 7.11], [4.45, 4.57, 7.11], [2.99, 6.36, 8.66], [0.0, 6.63, 8.66], [2.99, 4.29, 8.5], [0.0, 0.03, 8.5], [2.99, 2.26, 8.69], [5.98, 2.07, 8.69], [4.49, 2.16, 10.2], [1.5, 2.16, 10.2], [2.99, 7.51, 10.23], [0.0, 5.48, 10.23], [4.38, 4.27, 10.15], [4.59, 0.06, 10.15], [1.6, 4.27, 10.15], [1.39, 0.06, 10.15], [5.98, 2.04, 11.63], [2.99, 2.29, 11.63], [0.0, 0.0, 11.71], [2.99, 4.33, 11.71], [0.0, 6.62, 11.81], [2.99, 6.37, 11.81], [1.5, 6.49, 13.27], [4.49, 6.49, 13.27], [0.0, 3.11, 13.27], [2.99, 1.22, 13.27], [1.4, 8.65, 13.27], [1.59, 4.34, 13.27], [4.59, 8.65, 13.27], [4.39, 4.34, 13.27], [2.99, 6.37, 14.72], [5.98, 6.62, 14.72], [2.99, 4.33, 14.82], [5.98, 0.0, 14.82], [2.99, 2.29, 14.93], [5.98, 2.04, 14.93], [4.49, 2.16, 16.38], [1.5, 2.16, 16.38], [2.99, 7.44, 16.38], [0.0, 5.55, 16.38], [4.39, 4.32, 16.38], [4.59, 0.01, 16.38], [1.59, 4.32, 16.38], [1.4, 0.01, 16.38], [0.0, 2.04, 17.84], [2.99, 2.29, 17.84], [0.0, 0.0, 17.94], [2.99, 4.33, 17.94], [5.98, 6.62, 18.05], [2.99, 6.37, 18.05], [1.5, 6.49, 19.5], [4.49, 6.49, 19.5], [5.98, 3.11, 19.5], [2.99, 1.22, 19.5], [1.4, 8.65, 19.5], [1.59, 4.34, 19.5], [4.59, 8.65, 19.5], [4.39, 4.34, 19.5], [2.99, 6.37, 20.96], [5.98, 6.62, 20.96], [2.99, 4.33, 21.06], [0.0, 0.0, 21.06], [2.99, 2.29, 21.17], [0.0, 2.04, 21.17], [4.49, 2.16, 22.62], [1.5, 2.16, 22.62], [2.99, 7.44, 22.62], [0.0, 5.55, 22.62], [4.39, 4.32, 22.62], [4.59, 0.01, 22.62], [1.59, 4.32, 22.62], [1.4, 0.01, 22.62], [0.0, 2.04, 24.07], [2.99, 2.29, 24.07], [0.0, 0.0, 24.18], [2.99, 4.33, 24.18], [0.0, 6.62, 24.28], [2.99, 6.37, 24.28], [1.5, 6.49, 25.75], [4.49, 6.49, 25.75], [-0.0, 3.11, 25.73], [2.99, 1.22, 25.73], [1.4, 8.65, 25.73], [1.59, 4.34, 25.73], [4.58, 8.65, 25.73], [4.4, 4.34, 25.73], [2.99, 6.35, 27.25], [5.98, 6.64, 27.25], [2.99, 4.27, 27.25], [5.98, 0.06, 27.25], [2.99, 2.23, 27.44], [5.98, 2.1, 27.44], [4.49, 2.16, 28.94], [1.5, 2.16, 28.94], [2.99, 7.6, 28.76], [5.98, 5.38, 28.76], [4.36, 4.24, 28.79], [4.61, 0.09, 28.78], [1.62, 4.24, 28.78], [1.37, 0.09, 28.78], [5.98, 1.91, 30.53], [2.99, 2.42, 30.53], [-0.0, 8.44, 30.34], [2.99, 4.55, 30.34], [0.0, 5.33, 30.72], [2.99, 7.66, 30.72], [1.5, 0.72, 43.25], [2.99, 7.94, 43.34], [2.99, 7.94, 41.19], [1.49, 0.72, 41.19], [1.5, 0.72, 39.12], [2.99, 7.94, 39.12], [2.99, 7.96, 37.01], [1.5, 0.73, 37.05], [1.55, 0.76, 34.83], [2.99, 7.95, 34.98], [2.99, 7.9, 32.45], [1.52, 0.73, 32.86], [1.5, 6.5, 43.25], [2.99, 5.05, 43.34], [2.99, 5.05, 41.19], [1.49, 6.49, 41.19], [1.5, 6.49, 39.12], [2.99, 5.05, 39.12], [2.99, 5.04, 37.01], [1.5, 6.49, 37.04], [1.5, 6.49, 34.94], [2.99, 5.03, 34.97], [2.99, 5.09, 32.98], [1.5, 6.49, 32.99], [1.5, 3.61, 43.25], [2.99, 2.17, 43.34], [2.99, 2.16, 41.19], [1.49, 3.61, 41.19], [1.5, 3.61, 39.12], [2.99, 2.16, 39.12], [2.99, 2.17, 37.01], [1.49, 3.6, 37.05], [1.44, 3.57, 34.83], [2.99, 2.18, 34.92], [2.99, 2.15, 32.47], [1.47, 3.6, 32.86], [4.49, 0.72, 43.25], [5.98, 7.94, 43.34], [-0.0, 7.94, 41.19], [4.49, 0.72, 41.19], [4.49, 0.72, 39.12], [-0.0, 7.94, 39.12], [-0.0, 7.95, 37.01], [4.48, 0.73, 37.05], [4.44, 0.76, 34.83], [5.98, 7.96, 34.97], [5.98, 7.9, 32.98], [4.47, 0.73, 32.86], [4.49, 6.5, 43.25], [5.98, 5.05, 43.34], [-0.0, 5.05, 41.19], [4.49, 6.49, 41.19], [4.49, 6.49, 39.12], [-0.0, 5.05, 39.12], [-0.0, 5.03, 37.01], [4.49, 6.49, 37.04], [4.49, 6.49, 34.94], [5.98, 5.04, 34.98], [5.98, 5.09, 32.45], [4.49, 6.49, 32.99], [4.49, 3.61, 43.25], [5.98, 2.17, 43.34], [-0.0, 2.16, 41.19], [4.49, 3.61, 41.19], [4.49, 3.61, 39.12], [-0.0, 2.16, 39.12], [-0.0, 2.16, 37.01], [4.49, 3.6, 37.05], [4.54, 3.57, 34.83], [5.98, 2.15, 34.92], [5.98, 2.17, 32.47], [4.51, 3.6, 32.86]], "largest_force_eV_per_A": 0.021}, "notes_on_the_results": {"warnings": ["The Fermi level has reached r²SCAN's own conduction band, whose carriers hold it back, so the barriers are less sure. The edges are read just behind the relaxed atoms.", "A negative barrier's size isn't reliable, since the edges were corrected after the charge had settled, and the k-mesh misses the band's extremum. It means that there is little or no barrier, and that the other is about the gap.", "The joined cell has rearranged, moving an atom of O in Zn₂SnO₄ by 1.3 Å, and another search could end elsewhere.", "The crystals have begun to react or mix, and the values include that. These atoms have lost at least half of their shortest bonds to their own crystal, and are bonded to the other: 2 O of Zn₂SnO₄ (from Sn to Ti)."]}, "run_times": ["structure search with the learned potential PET-MAD and D3 (184 atoms): 628 s on 16 vCPUs (AMD EPYC).", "r²SCAN+rVV10 potentials and edges of a bulk crystal in our DFT code (14 atoms): 10 s on 16 vCPUs (AMD EPYC).", "HSE06 band edges of a bulk crystal in our DFT code (14 atoms): 15 s on 16 vCPUs (AMD EPYC).", "r²SCAN+rVV10 relaxation of a slab in our DFT code, 7 runs (72 to 184 atoms): 44 to 753 s each on 16 vCPUs (AMD EPYC, Intel Xeon).", "r²SCAN+rVV10 single point of a slab in our DFT code, 3 runs (184 atoms): 147 to 202 s each on 60 vCPUs (Intel Xeon).", "r²SCAN+rVV10 single point of a slab in our DFT code, 4 runs (72 to 112 atoms): 31 to 264 s each on 16 vCPUs (AMD EPYC, Intel Xeon)."]}